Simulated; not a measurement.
{"series": "Thermal ALD from MoO2Cl2 and SiH3Cl", "what_changes": "the film or its face", "about": "These values are gathered from the members' own records, and the series may have further members that aren't given here. A pair of members is compared in the methods that have both. The methods disagree on it if two put it in opposite orders, each by more than any stated margin, and it's otherwise too close to tell if one is within that margin. Signs are counted likewise. A percentage is null where the mean size is within the margin. Agreement between methods doesn't show that they're right.", "quantities": [{"quantity": "the lowest temperature at which the film grows, limited or not, in K", "methods_and_checks": ["Our own mean-field simulations of thermal ALD on one face of the film, every 25 °C from 50 to 650 °C, with rate constants from plane-wave DFT: rev-vdW-DF2's structures and vibrations, and each functional's single points. Doses are 10 Pa of the precursor for 2 s and 100 Pa of each co-reactant for 10 s. optB88-vdW is close kin to rev-vdW-DF2, and RPBE has no dispersion, which can give a molecule a false barrier to landing. The model has only the film's own surface and buries free carbon only where a quantity says so, so it can miss the decomposition that ends a real window. It assumes that by-products never return, so that an uphill cycle can run, that a dose of Si or B limits itself, and that just one layer of a compound film can react in a cycle, and mixes freely. It also assumes that H and a co-reactant's own species don't crowd the precursor's, though in DFT's layers they do. Many windows rest on that, so a note gives rev-vdW-DF2's value with shared crowding where it differs. Each cycle has its own list of steps, whose choice can change a carbon-bearing precursor's growth hundreds of times, and decide whether there is any. A full layer can jam, since a step's products need their whole size in it, which can give a false lack of growth. Growth can be very sensitive to those sizes: making one residue 7% smaller cut one cycle's a hundredfold, and giving fragments that differ only in H their own sizes, in place of one, moved some onsets by over 200 K, in several functionals alike. Growth counts as the film's where it's near its composition, the precursor doesn't go on depositing with its residues, and no one foreign solid stays favoured, with over one atom a nm² of its foreign elements on the face, through all the doses (in unlimited growth, the precursor's) of the last cycle, or of most of the last ones where they swing. One usually is after some dose, so a real film may be impure. Growth doesn't count as self-limited where a longer dose of the precursor, or of a co-reactant with Al or Zn, was found to raise the deposit steeply, to several layers. All four functionals put every checked deposition from a halide, a carbonyl or RuO4 too far uphill, by about half of its enthalpy's mean size, so a lack of growth, or etching, may be false even where they agree. This model missed our pass mark against published processes (70% of each outcome right, and temperatures within 50 K, better than guessing their median and 75% in order). So did an earlier version, whose cases guided its changes. It ran at its own doses, on flat faces, and is fitted to no case, but wasn't built blind to any. Growth counted, self-limited or not, at any temperature that the paper tried, unless one foreign solid stayed favoured. The figures are rev-vdW-DF2's. Its new cases are too few for a pass. Of 6 processes that grew the metal, it grew it in 3, but all of those are just old cases with one more dose. In 6 that grew an oxide or a nitride, it grew no metal, but nothing else either. For 7 precursors, its temperatures of decomposition were a mean 219 K from the published ones (42% of the absolute temperature; +162 K with its sign), or 120 K (23%; +40 K) if their carbon can become graphite, against 85 K for guessing their median. Many of the published ones are only upper bounds, and one is disputed. On the old cases, which are no test of the changes, it grew the metal in 19 of the 24 that did (RPBE in 4, and rev-vdW-DF2 in 2 if every adsorbate crowds every other), and wrongly in 3 of the 11 that didn't. It was off by 78 K (16%; +58 K) in 18 lowest reported temperatures of growth, against 47 K for guessing, and by 267 K (50%; +255 K) in 8 of decomposition, or 126 K (24%; +37 K) with graphite, against 86 K. Temperatures outside 50 to 650 °C count as those ends, and without graphite 9 of the 15 precursors didn't decompose below 650 °C. Most of the processes that grew the metal burn the ligands of Ru, Rh or Ir, and none confirms the model's growth from a chloride, or of a silicide or an aluminide. The model also missed our pass mark on published processes for Co, Cu, Ni, Pt, W and four nitrides, with no silicide or aluminide among them. They were listed beforehand, but the model was then changed after runs on closely related cycles, and a few weren't calculated. In rev-vdW-DF2 it grew the metal in 13 of 15 that did (7 if every adsorbate crowds every other, and 4 in RPBE), though two of those were only a Cu precursor's own decomposition. The count stayed at 13 until more of nitrogen's steps were added, which made it 14, but that came after these results had been seen, so the gain is no test. It grew the metal in just 2 of 12 more that had been set aside as poorer tests. It grew a conducting nitride in 2 of 10 that did, and only from 450 °C. Of 28 that gave an oxide, another nitride or nothing, it wrongly grew the conductor in 11 (4 with that crowding), and nothing in 14. With O₂ or O₃ as the only co-reactant, all 12 processes of Co, Cu, Ni and W really gave oxides, but it gave the metal in 7. It was off by a mean 122 K (23% of the absolute temperature; +89 K with its sign) in 11 lowest reported temperatures of growth, most of all on the nitrides, against 79 K for guessing their median. In 11 temperatures of decomposition, many only bounds and none on Cu or Ni, it was off by 264 K (51%; +264 K), or 135 K (26%; +84 K) with graphite, against 66 K. Those figures count as 650 °C the 2 that didn't grow below that, and the 7 that didn't decompose (1 with graphite)."], "members": [{"member": "Mo₃Si(110)", "note": "None up to 923 K in rev-vdW-DF2, r²SCAN+rVV10, optB88-vdW and RPBE. SiO leaves as fast as its vapour pressure in the model allows at 550 to 650 °C in rev-vdW-DF2; 550 to 650 °C in optB88-vdW; 425 to 550 °C in RPBE. That rate is an upper bound, and the pressure can be several powers of ten off, so any etching, onset or end of growth there is unsure. Near or below the simulated amounts of O*, DFT's layers rebuild the face or react, so their saturation is unsure, and a real face may go on reacting."}, {"member": "Mo₅Si₃(110)", "note": "None up to 923 K in rev-vdW-DF2, r²SCAN+rVV10, optB88-vdW and RPBE. MoOCl2 or SiO leaves as fast as its vapour pressure in the model allows at 550 to 650 °C in rev-vdW-DF2; 350 °C in r²SCAN+rVV10; 550 to 650 °C in optB88-vdW; 425 to 550 °C in RPBE. That rate is an upper bound, and the pressure can be several powers of ten off, so any etching, onset or end of growth there is unsure. Near or below the simulated amounts of O*, DFT's layers rebuild the face or react, so their saturation is unsure, and a real face may go on reacting."}, {"member": "hexagonal MoSi₂(10-11)", "note": "None up to 923 K in rev-vdW-DF2, r²SCAN+rVV10 and optB88-vdW. The cycles already deposit from 848 K in rev-vdW-DF2 (solid SiO2) and 848 K in optB88-vdW (solid SiO2), and only the favouring of that solid keeps this from counting. How much of it would form wasn't calculated. SiO leaves as fast as its vapour pressure in the model allows at 550 to 650 °C in rev-vdW-DF2; 550 to 650 °C in optB88-vdW; 425 to 500 °C in RPBE. That rate is an upper bound, and the pressure can be several powers of ten off, so any etching, onset or end of growth there is unsure. Near or below the simulated amounts of O*, DFT's layers rebuild the face or react, so their saturation is unsure, and a real face may go on reacting.", "RPBE": 898.0}, {"member": "tetragonal MoSi₂(110)", "note": "None up to 923 K in rev-vdW-DF2, r²SCAN+rVV10 and optB88-vdW. With shared crowding, 923 K. The cycles already deposit from 848 K in rev-vdW-DF2 (solid SiO2), 873 K in optB88-vdW (solid SiO2) and 723 K in RPBE (solid SiO2), and only the favouring of that solid keeps this from counting. How much of it would form wasn't calculated. SiO leaves as fast as its vapour pressure in the model allows at 550 to 650 °C in rev-vdW-DF2; 550 to 650 °C in optB88-vdW; 425 to 550 °C in RPBE. That rate is an upper bound, and the pressure can be several powers of ten off, so any etching, onset or end of growth there is unsure. At 400 °C in RPBE the cycles don't settle, but swing, and their mean is given. Such swings need the model's uniform layer, and may not be real.", "RPBE": 773.0}, {"member": "tetragonal MoSi₂(112)", "note": "None up to 923 K in rev-vdW-DF2, r²SCAN+rVV10, optB88-vdW and RPBE. The cycles already deposit from 848 K in rev-vdW-DF2 (solid SiO2) and 873 K in optB88-vdW (solid SiO2), and only the favouring of that solid keeps this from counting. How much of it would form wasn't calculated. SiO leaves as fast as its vapour pressure in the model allows at 550 to 650 °C in rev-vdW-DF2; 550 to 650 °C in optB88-vdW; 425 to 500 °C in RPBE. That rate is an upper bound, and the pressure can be several powers of ten off, so any etching, onset or end of growth there is unsure. Near or below the simulated amounts of O* and Si*, DFT's layers rebuild the face or react, so their saturation is unsure, and a real face may go on reacting."}]}, {"quantity": "the width of the film's window of self-limited growth up to 400 °C, in K (25 for each temperature in it)", "methods_and_checks": ["Our own mean-field simulations of thermal ALD on one face of the film, every 25 °C from 50 to 650 °C, with rate constants from plane-wave DFT: rev-vdW-DF2's structures and vibrations, and each functional's single points. Doses are 10 Pa of the precursor for 2 s and 100 Pa of each co-reactant for 10 s. optB88-vdW is close kin to rev-vdW-DF2, and RPBE has no dispersion, which can give a molecule a false barrier to landing. The model has only the film's own surface and buries free carbon only where a quantity says so, so it can miss the decomposition that ends a real window. It assumes that by-products never return, so that an uphill cycle can run, that a dose of Si or B limits itself, and that just one layer of a compound film can react in a cycle, and mixes freely. It also assumes that H and a co-reactant's own species don't crowd the precursor's, though in DFT's layers they do. Many windows rest on that, so a note gives rev-vdW-DF2's value with shared crowding where it differs. Each cycle has its own list of steps, whose choice can change a carbon-bearing precursor's growth hundreds of times, and decide whether there is any. A full layer can jam, since a step's products need their whole size in it, which can give a false lack of growth. Growth can be very sensitive to those sizes: making one residue 7% smaller cut one cycle's a hundredfold, and giving fragments that differ only in H their own sizes, in place of one, moved some onsets by over 200 K, in several functionals alike. Growth counts as the film's where it's near its composition, the precursor doesn't go on depositing with its residues, and no one foreign solid stays favoured, with over one atom a nm² of its foreign elements on the face, through all the doses (in unlimited growth, the precursor's) of the last cycle, or of most of the last ones where they swing. One usually is after some dose, so a real film may be impure. Growth doesn't count as self-limited where a longer dose of the precursor, or of a co-reactant with Al or Zn, was found to raise the deposit steeply, to several layers. All four functionals put every checked deposition from a halide, a carbonyl or RuO4 too far uphill, by about half of its enthalpy's mean size, so a lack of growth, or etching, may be false even where they agree. This model missed our pass mark against published processes (70% of each outcome right, and temperatures within 50 K, better than guessing their median and 75% in order). So did an earlier version, whose cases guided its changes. It ran at its own doses, on flat faces, and is fitted to no case, but wasn't built blind to any. Growth counted, self-limited or not, at any temperature that the paper tried, unless one foreign solid stayed favoured. The figures are rev-vdW-DF2's. Its new cases are too few for a pass. Of 6 processes that grew the metal, it grew it in 3, but all of those are just old cases with one more dose. In 6 that grew an oxide or a nitride, it grew no metal, but nothing else either. For 7 precursors, its temperatures of decomposition were a mean 219 K from the published ones (42% of the absolute temperature; +162 K with its sign), or 120 K (23%; +40 K) if their carbon can become graphite, against 85 K for guessing their median. Many of the published ones are only upper bounds, and one is disputed. On the old cases, which are no test of the changes, it grew the metal in 19 of the 24 that did (RPBE in 4, and rev-vdW-DF2 in 2 if every adsorbate crowds every other), and wrongly in 3 of the 11 that didn't. It was off by 78 K (16%; +58 K) in 18 lowest reported temperatures of growth, against 47 K for guessing, and by 267 K (50%; +255 K) in 8 of decomposition, or 126 K (24%; +37 K) with graphite, against 86 K. Temperatures outside 50 to 650 °C count as those ends, and without graphite 9 of the 15 precursors didn't decompose below 650 °C. Most of the processes that grew the metal burn the ligands of Ru, Rh or Ir, and none confirms the model's growth from a chloride, or of a silicide or an aluminide. The model also missed our pass mark on published processes for Co, Cu, Ni, Pt, W and four nitrides, with no silicide or aluminide among them. They were listed beforehand, but the model was then changed after runs on closely related cycles, and a few weren't calculated. In rev-vdW-DF2 it grew the metal in 13 of 15 that did (7 if every adsorbate crowds every other, and 4 in RPBE), though two of those were only a Cu precursor's own decomposition. The count stayed at 13 until more of nitrogen's steps were added, which made it 14, but that came after these results had been seen, so the gain is no test. It grew the metal in just 2 of 12 more that had been set aside as poorer tests. It grew a conducting nitride in 2 of 10 that did, and only from 450 °C. Of 28 that gave an oxide, another nitride or nothing, it wrongly grew the conductor in 11 (4 with that crowding), and nothing in 14. With O₂ or O₃ as the only co-reactant, all 12 processes of Co, Cu, Ni and W really gave oxides, but it gave the metal in 7. It was off by a mean 122 K (23% of the absolute temperature; +89 K with its sign) in 11 lowest reported temperatures of growth, most of all on the nitrides, against 79 K for guessing their median. In 11 temperatures of decomposition, many only bounds and none on Cu or Ni, it was off by 264 K (51%; +264 K), or 135 K (26%; +84 K) with graphite, against 66 K. Those figures count as 650 °C the 2 that didn't grow below that, and the 7 that didn't decompose (1 with graphite)."], "members": [{"member": "Mo₃Si(110)", "note": "SiO leaves as fast as its vapour pressure in the model allows at 550 to 650 °C in rev-vdW-DF2; 550 to 650 °C in optB88-vdW; 425 to 550 °C in RPBE. That rate is an upper bound, and the pressure can be several powers of ten off, so any etching, onset or end of growth there is unsure. Near or below the simulated amounts of O*, DFT's layers rebuild the face or react, so their saturation is unsure, and a real face may go on reacting.", "rev-vdW-DF2": 0.0, "r²SCAN+rVV10": 0.0, "optB88-vdW": 0.0, "RPBE": 0.0}, {"member": "Mo₅Si₃(110)", "note": "MoOCl2 or SiO leaves as fast as its vapour pressure in the model allows at 550 to 650 °C in rev-vdW-DF2; 350 °C in r²SCAN+rVV10; 550 to 650 °C in optB88-vdW; 425 to 550 °C in RPBE. That rate is an upper bound, and the pressure can be several powers of ten off, so any etching, onset or end of growth there is unsure. Near or below the simulated amounts of O*, DFT's layers rebuild the face or react, so their saturation is unsure, and a real face may go on reacting.", "rev-vdW-DF2": 0.0, "r²SCAN+rVV10": 0.0, "optB88-vdW": 0.0, "RPBE": 0.0}, {"member": "hexagonal MoSi₂(10-11)", "note": "SiO leaves as fast as its vapour pressure in the model allows at 550 to 650 °C in rev-vdW-DF2; 550 to 650 °C in optB88-vdW; 425 to 500 °C in RPBE. That rate is an upper bound, and the pressure can be several powers of ten off, so any etching, onset or end of growth there is unsure. Near or below the simulated amounts of O*, DFT's layers rebuild the face or react, so their saturation is unsure, and a real face may go on reacting.", "rev-vdW-DF2": 0.0, "r²SCAN+rVV10": 0.0, "optB88-vdW": 0.0, "RPBE": 0.0}, {"member": "tetragonal MoSi₂(110)", "note": "SiO leaves as fast as its vapour pressure in the model allows at 550 to 650 °C in rev-vdW-DF2; 550 to 650 °C in optB88-vdW; 425 to 550 °C in RPBE. That rate is an upper bound, and the pressure can be several powers of ten off, so any etching, onset or end of growth there is unsure. At 400 °C in RPBE the cycles don't settle, but swing, and their mean is given. Such swings need the model's uniform layer, and may not be real.", "rev-vdW-DF2": 0.0, "r²SCAN+rVV10": 0.0, "optB88-vdW": 0.0, "RPBE": 0.0}, {"member": "tetragonal MoSi₂(112)", "note": "SiO leaves as fast as its vapour pressure in the model allows at 550 to 650 °C in rev-vdW-DF2; 550 to 650 °C in optB88-vdW; 425 to 500 °C in RPBE. That rate is an upper bound, and the pressure can be several powers of ten off, so any etching, onset or end of growth there is unsure. Near or below the simulated amounts of O* and Si*, DFT's layers rebuild the face or react, so their saturation is unsure, and a real face may go on reacting.", "rev-vdW-DF2": 0.0, "r²SCAN+rVV10": 0.0, "optB88-vdW": 0.0, "RPBE": 0.0}], "agreement": {"margin": 25.0, "all methods but RPBE": {"on_each_member's_sign": {"agree": 0, "disagree": 0, "too_close_to_tell": 5}, "on_each_pair's_order": {"agree": 0, "disagree": 0, "too_close_to_tell": 10}}, "all methods": {"on_each_member's_sign": {"agree": 0, "disagree": 0, "too_close_to_tell": 5}, "on_each_pair's_order": {"agree": 0, "disagree": 0, "too_close_to_tell": 10}}, "r²SCAN+rVV10 against rev-vdW-DF2": {"on_each_member's_sign": {"agree": 0, "disagree": 0, "too_close_to_tell": 5}, "on_each_pair's_order": {"agree": 0, "disagree": 0, "too_close_to_tell": 10}, "mean_difference": 0.0, "mean_absolute_difference_as_percent_of_the_mean_size": null, "mean_absolute_difference_in_changes_between_members_as_percent_of_their_mean_size": null}, "optB88-vdW against rev-vdW-DF2": {"on_each_member's_sign": {"agree": 0, "disagree": 0, "too_close_to_tell": 5}, "on_each_pair's_order": {"agree": 0, "disagree": 0, "too_close_to_tell": 10}, "mean_difference": 0.0, "mean_absolute_difference_as_percent_of_the_mean_size": null, "mean_absolute_difference_in_changes_between_members_as_percent_of_their_mean_size": null}, "RPBE against rev-vdW-DF2": {"on_each_member's_sign": {"agree": 0, "disagree": 0, "too_close_to_tell": 5}, "on_each_pair's_order": {"agree": 0, "disagree": 0, "too_close_to_tell": 10}, "mean_difference": 0.0, "mean_absolute_difference_as_percent_of_the_mean_size": null, "mean_absolute_difference_in_changes_between_members_as_percent_of_their_mean_size": null}}}]}